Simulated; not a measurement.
{"formula": "Ba5RhAu2", "space_group": "Pbam", "property": "Bader charges", "method": {"name": "r²SCAN, with Bader's analysis of the density", "program": "our DFT code", "known_error": "In our tests on over 100 crystals, our DFT code's and VASP's mean charges of an element differed by 0.01 e in the median, and by about 0.3 e at most, in perchlorates, where our DFT code's match a calculation with all the electrons."}, "notes": ["Sites are numbered by element in the order of the structure's list, and are given only where an element's atoms differ by 0.05 e or more.", "A Bader charge is not an oxidation state: in a salt it's usually smaller, and in an alloy it also counts how the atoms share the space.", "Our own script averages the atoms' charges, and gives any maximum of the density on a bond between two like atoms of a non-metal or metalloid to those atoms.", "Electrons between the atoms, as in an electride, count as an atom's unless the density has a maximum there.", "The values leave out spin–orbit coupling."], "structure": {"cell": {"a": 9.233, "b": 13.681, "c": 4.722}, "sites": [["Ba", "2a", 0, 0, 0], ["Ba", "4g", 0.159, 0.3078, 0], ["Ba", "4h", 0.169, 0.5857, 0.5], ["Rh", "2c", 0, 0.5, 0], ["Au", "4h", 0.0465, 0.8278, 0.5]], "relaxed_in": "r²SCAN", "starting_structure": "a guess, made by putting other elements into another crystal's structure, and relaxing or resizing it with learned potentials"}, "values": {"mean_charges_e": {"Ba": 1.01, "Rh": -1.9, "Au": -1.57}, "charges_of_unlike_sites_e": {"Ba1": 1.03, "Ba2": 1.06, "Ba3": 0.95}, "mean_basin_volumes_Å3": {"Ba": 33.1, "Rh": 40.9, "Au": 46.0}}, "ground_state": {"method": "r²SCAN", "program": "our DFT code", "energy_above_hull_meV_per_atom": 0, "magnetic_order": "none"}, "run_times": {"this_property": ["Our DFT code, r²SCAN single point with Bader charges (16 atoms, 162 k-points): 25 s on 16 vCPUs (AMD EPYC)."]}}